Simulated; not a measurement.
{"formula": "Cm4VO4Se4", "space_group": "C2/m", "property": "Bader charges", "method": {"name": "r²SCAN, with Bader's analysis of the density", "program": "our DFT code", "known_error": "In our tests on over 100 crystals, our DFT code's and VASP's mean charges of an element differed by 0.01 e in the median, and by about 0.3 e at most, in perchlorates, where our DFT code's match a calculation with all the electrons."}, "notes": ["Sites are numbered by element in the order of the structure's list, and are given only where an element's atoms differ by 0.05 e or more.", "A Bader charge is not an oxidation state: in a salt it's usually smaller, and in an alloy it also counts how the atoms share the space.", "Our own script averages the atoms' charges, and gives any maximum of the density on a bond between two like atoms of a non-metal or metalloid to those atoms.", "The values leave out spin–orbit coupling.", "The remaining notes are on the crystal's structure and ground state.", "Nearly all the compounds of Cm from which the hull is built are copies of like elements' compounds, so a missing competing phase is likelier than usual.", "With spin–orbit coupling a gap in r²SCAN is usually too narrow, so it needn't be nearer the real one than the gap without.", "r²SCAN can choose the wrong magnetic order, or give one to a crystal that really has none."], "caution": "The crystal's structure or ground state is in some doubt; see the notes after the results.", "structure": {"cell": {"a": 16.139, "b": 3.817, "c": 9.655, "beta": 118.33}, "sites": [["Cm", "4i", 0.2232, 0, 0.3193], ["Cm", "4i", 0.4764, 0, 0.6701], ["V", "2a", 0, 0, 0], ["O", "4i", 0.0498, 0, 0.2146], ["O", "4i", 0.3179, 0, 0.591], ["Se", "4i", 0.1161, 0, 0.6318], ["Se", "4i", 0.3833, 0, 0.9836]], "relaxed_in": "r²SCAN", "starting_structure": "a guess, made by putting other elements into another crystal's structure, with its cell estimated from like compounds, by learned potentials and a fit to DFT's volumes"}, "values": {"mean_charges_e": {"Cm": 1.98, "V": 1.77, "O": -1.29, "Se": -1.13}, "charges_of_unlike_sites_e": {"Cm1": 2.01, "Cm2": 1.95, "O1": -1.26, "O2": -1.32, "Se1": -1.24, "Se2": -1.03}, "mean_basin_volumes_Å3": {"Cm": 18.3, "V": 9.0, "O": 11.8, "Se": 33.1}}, "ground_state": {"method": "r²SCAN", "program": "our DFT code", "energy_above_hull_meV_per_atom": 0, "magnetic_order": "antiferromagnetic"}, "notes_on_the_results": {"notes": ["The remaining notes are on the crystal's structure and ground state.", "The ground state's band edges weren't searched for again with spin–orbit coupling, so its gap with that may be too wide.", "Without a U, the gap in r²SCAN of a compound with moments on an open d shell can be several times too narrow."]}, "run_times": {"this_property": ["Our DFT code, r²SCAN single point with Bader charges (26 atoms, 80 k-points, spin-polarised): 4.0 min on 16 vCPUs (Intel Xeon)."]}}